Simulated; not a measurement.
{"material": "Pnma YF₃(010) on I-42m Cu₂ZnGeS₄(110)", "family": "junctions of semiconductors and insulators", "design": {"substrate": "Cu2ZnGeS4", "film": "YF3", "fit": 1}, "method": "One abrupt interface between two stoichiometric slabs in vacuum, at 0 K, with the film strained to the substrate. Indices are on the axes of each space group's standard setting. Each crystal was relaxed beforehand in r²SCAN+rVV10 in VASP. The learned potential PET-MAD ranked its faces and endings, and with D3 chose the arrangement, and but for magnetic metals and some other magnets set the film's thinning and inner displacements and each slab's far face, which DFT holds as they are. r²SCAN+rVV10 in our DFT code (PAW, 480 eV, dipole correction) relaxed up to 6 Å on each side of the interface, and the same atoms of each slab alone, for up to three pairs of endings. The values are those of the pair with the highest work of separation less the cost of its two cuts, which is the potential's less what the bare slabs gain in DFT. Band edges are those of the unstrained bulk crystals in HSE06, plus any spin–orbit shift from r²SCAN in VASP, lined up by the atoms' potentials in each slab's middle, and followed to the interface along any field there.", "check_against_measurements": {"summary": "The valence offsets were compared with published measurements on 103 pairs, whatever face was measured, and the conduction offsets on 40, many of them derived from measured gaps. They were 0.91 and 0.93 eV off (root mean square). Half of the valence offsets were within 0.38 eV, but 19 missed by over 1 eV, and the worst by 3.9 eV. Sorted afterwards, those with a face that is said to be made neutral by a partly filled plane, or with a warning of a field, did no better than predicting no change, and those with a gap of over 6 eV were about 1.2 eV off. The work and the dipole are unchecked. About a fifth of the library was added after this comparison: most of its magnets, ordered alloys and semimetals, every crystal of over 24 atoms, and those with Pr, Nd or a noble gas.", "properties": {"valence offset": {"bar": "missed, with a mean error in a change of 0.92 eV, against a bar of 0.35 and 1.76 for predicting no change", "least_change_taken_as_resolved": "0.95 eV"}, "conduction offset": {"bar": "missed, with a mean error in a change of 0.70 eV, against a bar of 0.35 and 1.42 for predicting no change", "least_change_taken_as_resolved": "0.95 eV"}}}, "known_limit": "Our DFT code often warns that a k-mesh, which is shifted off Γ, lacks the crystal's symmetry. For 107 bulk crystals with that warning, the HSE06 gaps were within 0.1 eV of VASP's. Its effect on the slabs is untested.", "warnings": ["Nothing tests how far the two crystals would react in time, or whether this interface could be grown. Other faces, endings or oxygen contents can give very different values."], "caution": "Some of these results are doubtful; see the notes after them.", "substrate": {"formula": "Cu2ZnGeS4", "space_group": "I-42m", "lattice_lengths_A": [5.262, 5.262, 10.58], "face": "(110)", "cells_in_the_ending": 1, "outer_planes_before_relaxing": "CuS, ZnGeS₂ at 1.9 Å (the cut goes through a plane of Cu₂S₂, and leaves it partly filled, with CuS)", "on_the_relaxed_bare_face": "each element's outermost atom lies at a depth of 0.0 Å for S, 0.7 Å for Cu, 1.9 Å for Ge and 2.5 Å for Zn", "hse06_gap_eV": 1.66, "r2scan_rvv10_gap_without_spin_orbit_coupling_eV": 0.8, "spin_orbit_coupling_included": true, "bare_ionisation_energy_eV": 6.16, "bare_electron_affinity_eV": 4.49}, "film": {"formula": "YF3", "space_group": "Pnma", "lattice_lengths_A": [6.37, 6.835, 4.34], "face": "(010)", "cells_in_the_ending": 1, "outer_planes_before_relaxing": "F₂, Y₂F₂ at 1.3 Å, F₂ at 2.6 Å", "on_the_relaxed_bare_face": "each element's outermost atom lies at a depth of 0.0 Å for F and 1.3 Å for Y", "note": "The lattice lengths are the unstrained crystal's, and the bare levels the strained film's.", "hse06_gap_eV": 10.31, "r2scan_rvv10_gap_without_spin_orbit_coupling_eV": 8.72, "spin_orbit_coupling_included": true, "bare_ionisation_energy_eV": 10.95, "bare_electron_affinity_eV": 0.63}, "fit": "3 cells of YF₃(010) on 2 of Cu₂ZnGeS₄(110), with [101] along [1-10], in 78.7 Å² and 240 atoms; the film is strained by −0.6% and −4.5% in the plane and +2.2% along its normal", "values": {"valence_offset_eV": -4.97, "conduction_offset_eV": 3.68, "work_of_separation_J_per_m2": 0.2, "shortest_distance_across_A": 2.17, "interface_dipole_eV": -0.19, "alignment": "straddling (type I), with the lower conduction edge in Cu₂ZnGeS₄ and the higher valence edge in Cu₂ZnGeS₄"}, "standard_errors": {}, "definitions": {"valence_offset_eV": "The film's valence edge less the substrate's.", "conduction_offset_eV": "The film's conduction edge less the substrate's.", "work_of_separation_J_per_m2": "The energy to part the interface into two relaxed slabs, with the film still strained.", "shortest_distance_across_A": "The shortest distance between an atom of the substrate and one of the film.", "interface_dipole_eV": "How far joining raises the film's levels against the substrate's, from where a common vacuum level puts them."}, "search": ["the learned potential PET-MAD, with D3's dispersion, relaxed 32 placings, and has a work of separation of 0.23 J/m² for this one", "Cu₂ZnGeS₄ ends, before relaxing and in one cell of its face, in CuS, ZnGeS₂ at 1.9 Å (the cut goes through a plane of Cu₂S₂, and leaves it partly filled, with CuS)", "YF₃ ends, before relaxing and in one cell of its face, in F₂, Y₂F₂ at 1.3 Å, F₂ at 2.6 Å"], "other_endings": [], "bonding": "shortest distance across 2.17 Å (F–Cu, the film's atom first); contacts within 1.17 times their covalent radii and 0.7 Å of both atoms' shortest: F–Cu 1.3 per nm² at 2.17 Å, Y–S 2.5 per nm² at 2.83–3.20 Å", "structure": {"cell_A": [[4.282, 6.087, 0.0], [-8.654, 6.087, 0.0], [0.0, 0.0, 57.6]], "symbols": "Cu S Zn Ge S S S Cu Cu S Zn Ge S S S Cu Cu S Zn Ge S S S Cu Cu S Zn Ge S S S Cu Cu S Zn Ge S S S Cu Cu S Zn Ge S S S Cu Cu S Zn Ge S S S Cu Cu S Zn Ge S S S Cu Cu S Zn Ge S S S Cu Cu S Zn Ge S S S Cu Cu S Zn Ge S S S Cu Cu S Zn Ge S S S Cu F F Y Y F F F F F F Y Y F F F F F F Y Y F F F F F F Y Y F F F F F F Y Y F F F F F F Y Y F F F F F F Y Y F F F F F F Y Y F F F F F F Y Y F F F F F F Y Y F F F F F F Y Y F F F F F F Y Y F F F F F F Y Y F F F F F F Y Y F F F F F F Y Y F F F F F F Y Y F F F F F F Y Y F F F F F F Y Y F F F F", "substrate_atoms": 96, "positions_from_the_learned_potential_A": [[-0.78, 3.65, 7.53], [-1.23, 5.56, 6.79], [1.93, 3.35, 9.29], [-2.18, 6.0, 8.68], [2.1, 5.49, 8.63], [-0.02, 2.22, 8.88], [-1.11, 5.36, 10.61], [1.1, 5.99, 10.6], [-1.1, 3.1, 10.71], [-5.4, 8.33, 10.77], [-2.19, 6.09, 12.55], [-6.51, 9.13, 12.55], [0.0, 2.34, 12.55], [2.08, 5.29, 12.55], [-5.41, 8.36, 14.35], [-1.09, 3.04, 14.41], [1.05, 6.09, 14.41], [-1.09, 5.31, 14.47], [-6.51, 9.13, 16.27], [-2.19, 6.09, 16.27], [2.14, 5.39, 16.27], [-0.06, 2.25, 16.27], [-1.09, 5.31, 18.08], [1.05, 6.09, 18.13], [-1.09, 3.04, 18.13], [-5.41, 8.36, 18.19], [-2.19, 6.09, 19.99], [-6.51, 9.13, 19.99], [0.0, 2.34, 19.99], [2.08, 5.29, 19.99], [-5.41, 8.36, 21.8], [-1.09, 3.04, 21.85], [1.05, 6.09, 21.85], [-1.09, 5.31, 21.91], [2.12, 3.07, 23.71], [-2.16, 6.08, 23.71], [2.12, 5.41, 23.73], [-0.08, 2.26, 23.76], [-1.07, 5.29, 25.53], [1.1, 6.07, 25.7], [-0.99, 2.95, 25.77], [-5.43, 8.44, 25.6], [-0.22, 0.28, 27.04], [-6.44, 9.02, 27.56], [0.04, 2.41, 27.74], [2.13, 5.26, 27.59], [-5.07, 8.28, 29.09], [-5.25, 6.12, 29.17], [-2.96, 9.74, 7.53], [-7.7, 5.56, 6.79], [-4.54, 3.35, 9.29], [-4.36, 12.09, 8.68], [-4.36, 5.49, 8.63], [-2.21, 8.31, 8.88], [-7.57, 5.36, 10.61], [-5.37, 5.99, 10.6], [-3.29, 9.19, 10.71], [1.07, 8.33, 10.77], [-8.65, 6.09, 12.55], [-4.33, 3.04, 12.55], [-2.18, 8.43, 12.55], [-4.39, 5.29, 12.55], [-3.23, 2.27, 14.35], [-3.28, 9.13, 14.41], [-5.42, 6.09, 14.41], [-7.55, 5.31, 14.47], [-0.05, 9.13, 16.27], [-8.65, 6.09, 16.27], [-4.32, 5.39, 16.27], [-2.25, 8.34, 16.27], [-7.55, 5.31, 18.08], [-5.42, 6.09, 18.13], [-3.28, 9.13, 18.13], [-3.23, 2.27, 18.19], [-8.65, 6.09, 19.99], [-0.05, 9.13, 19.99], [-2.18, 8.43, 19.99], [-4.39, 5.29, 19.99], [-3.23, 2.27, 21.8], [-3.28, 9.13, 21.85], [-5.42, 6.09, 21.85], [-7.55, 5.31, 21.91], [-0.04, 9.12, 23.71], [4.26, 6.1, 23.68], [-4.3, 5.38, 23.68], [-2.25, 8.34, 23.74], [-3.29, 11.39, 25.47], [-5.49, 6.2, 25.43], [-3.23, 9.05, 25.7], [-3.18, 2.26, 25.57], [-2.45, 6.42, 26.99], [-4.29, 3.11, 27.35], [-2.14, 8.56, 27.62], [-4.45, 5.35, 27.26], [-3.1, 2.78, 29.09], [1.17, 6.7, 28.88], [-0.16, 3.49, 50.81], [-3.36, 3.44, 50.8], [0.63, 5.12, 49.51], [-1.72, 2.66, 49.5], [-0.18, 1.05, 49.55], [0.78, 7.34, 49.56], [-3.33, 3.46, 48.16], [-0.11, 3.49, 48.16], [-7.08, 7.87, 47.31], [-1.66, 1.78, 47.31], [1.92, 6.17, 45.99], [-0.05, 2.65, 45.99], [-1.59, 4.28, 45.99], [1.76, 3.95, 45.98], [-1.68, 1.8, 44.68], [-7.08, 7.85, 44.68], [-0.09, 3.46, 43.8], [-3.34, 3.5, 43.8], [0.59, 5.18, 42.49], [-1.71, 2.6, 42.49], [-0.17, 0.98, 42.49], [0.75, 7.4, 42.49], [-3.34, 3.5, 41.19], [-0.09, 3.46, 41.19], [-7.08, 7.85, 40.31], [-1.68, 1.8, 40.31], [1.92, 6.16, 39.0], [-0.05, 2.65, 39.0], [-1.59, 4.28, 39.0], [1.76, 3.95, 39.0], [-1.68, 1.8, 37.69], [-7.08, 7.85, 37.7], [-0.09, 3.46, 36.82], [-3.34, 3.5, 36.81], [0.57, 5.16, 35.54], [-1.76, 2.58, 35.51], [-0.18, 0.96, 35.44], [0.72, 7.37, 35.5], [-3.38, 3.52, 34.17], [-0.16, 3.43, 34.18], [-6.97, 7.98, 33.4], [-1.92, 1.73, 33.32], [2.0, 5.9, 32.04], [-0.14, 2.4, 32.14], [-1.56, 4.06, 31.79], [1.57, 3.74, 31.67], [-1.38, 1.27, 30.73], [-7.21, 7.19, 31.03], [-1.62, 7.55, 50.81], [-4.82, 7.49, 50.8], [-0.82, 9.18, 49.51], [-3.18, 6.72, 49.5], [-1.64, 5.1, 49.55], [-4.96, 5.31, 49.56], [-4.79, 7.52, 48.16], [-1.56, 7.55, 48.16], [0.12, 5.84, 47.31], [-3.12, 5.84, 47.31], [-3.82, 4.14, 45.99], [-1.51, 6.71, 45.99], [-3.05, 8.33, 45.99], [0.31, 8.01, 45.98], [-3.14, 5.85, 44.68], [0.12, 5.82, 44.68], [-1.54, 7.52, 43.8], [-4.8, 7.56, 43.8], [-0.86, 9.24, 42.49], [-3.17, 6.66, 42.49], [-1.63, 5.04, 42.49], [-4.98, 5.37, 42.49], [-4.8, 7.56, 41.19], [-1.54, 7.52, 41.19], [0.11, 5.82, 40.31], [-3.14, 5.85, 40.31], [-3.82, 4.13, 39.0], [-1.51, 6.71, 39.0], [-3.05, 8.34, 39.0], [0.3, 8.01, 39.0], [-3.14, 5.85, 37.69], [0.12, 5.82, 37.7], [-1.54, 7.52, 36.82], [-4.8, 7.56, 36.81], [-0.87, 9.26, 35.48], [-3.15, 6.67, 35.5], [-1.64, 5.03, 35.5], [-4.94, 5.37, 35.51], [-4.72, 7.55, 34.19], [-1.57, 7.59, 34.13], [0.1, 5.8, 33.24], [-2.97, 5.79, 33.26], [-3.81, 4.23, 31.85], [-1.48, 6.75, 31.96], [-3.04, 8.42, 31.66], [0.18, 8.15, 31.85], [-2.95, 5.88, 30.57], [0.21, 5.9, 30.63], [-7.36, 5.52, 50.81], [2.37, 5.47, 50.8], [-6.56, 7.15, 49.51], [-4.64, 10.78, 49.5], [-3.1, 9.16, 49.55], [2.24, 3.28, 49.56], [2.41, 5.49, 48.16], [-7.3, 5.52, 48.16], [-1.34, 9.9, 47.31], [-4.58, 9.9, 47.31], [-5.28, 8.2, 45.99], [-2.97, 10.77, 45.99], [-0.13, 0.22, 45.99], [-5.43, 5.98, 45.98], [-4.59, 9.91, 44.68], [-1.34, 9.87, 44.68], [-7.28, 5.49, 43.8], [2.4, 5.53, 43.8], [-6.6, 7.21, 42.49], [-4.63, 10.72, 42.49], [-3.09, 9.1, 42.49], [2.21, 3.34, 42.49], [2.4, 5.53, 41.19], [-7.28, 5.49, 41.19], [-1.34, 9.88, 40.31], [-4.59, 9.91, 40.31], [-5.27, 8.19, 39.0], [-2.97, 10.77, 39.0], [-0.13, 0.22, 39.0], [-5.43, 5.98, 39.0], [-4.59, 9.91, 37.69], [-1.34, 9.87, 37.7], [-7.28, 5.49, 36.82], [2.4, 5.53, 36.81], [-6.57, 7.21, 35.53], [-4.61, 10.71, 35.52], [-3.08, 9.1, 35.52], [2.22, 3.33, 35.57], [2.32, 5.35, 34.19], [-7.15, 5.46, 34.27], [-1.35, 9.93, 33.12], [-4.49, 9.89, 33.33], [-5.28, 8.34, 31.93], [-2.93, 11.08, 32.03], [-0.18, 0.23, 32.7], [-5.19, 6.14, 32.09], [-4.81, 10.6, 30.96], [-5.7, 4.48, 30.4]], "relaxed_positions_A": [[-0.78, 3.65, 7.53], [-1.23, 5.56, 6.79], [1.93, 3.35, 9.29], [-2.18, 6.0, 8.68], [2.1, 5.49, 8.63], [-0.02, 2.22, 8.88], [-1.11, 5.36, 10.61], [1.1, 5.99, 10.6], [-1.1, 3.1, 10.71], [-5.4, 8.33, 10.77], [-2.19, 6.09, 12.55], [-6.51, 9.13, 12.55], [0.0, 2.34, 12.55], [2.08, 5.29, 12.55], [-5.41, 8.36, 14.35], [-1.09, 3.04, 14.41], [1.05, 6.09, 14.41], [-1.09, 5.31, 14.47], [-6.51, 9.13, 16.27], [-2.19, 6.09, 16.27], [2.14, 5.39, 16.27], [-0.06, 2.25, 16.27], [-1.09, 5.31, 18.08], [1.05, 6.09, 18.13], [-1.09, 3.04, 18.13], [-5.41, 8.36, 18.19], [-2.19, 6.09, 19.99], [-6.51, 9.13, 19.99], [0.0, 2.34, 19.99], [2.08, 5.29, 19.99], [-5.41, 8.36, 21.8], [-1.09, 3.04, 21.85], [1.05, 6.09, 21.85], [-1.09, 5.31, 21.91], [2.12, 3.06, 23.7], [-2.17, 6.08, 23.71], [2.12, 5.4, 23.73], [-0.08, 2.26, 23.76], [-1.06, 5.29, 25.53], [1.09, 6.07, 25.69], [-1.01, 2.96, 25.75], [-5.42, 8.43, 25.61], [-0.22, 0.28, 27.04], [-6.44, 9.01, 27.55], [0.04, 2.41, 27.72], [2.13, 5.25, 27.56], [-5.09, 8.32, 29.13], [-5.17, 6.15, 29.16], [-2.96, 9.74, 7.53], [-7.7, 5.56, 6.79], [-4.54, 3.35, 9.29], [-4.36, 12.09, 8.68], [-4.36, 5.49, 8.63], [-2.21, 8.31, 8.88], [-7.57, 5.36, 10.61], [-5.37, 5.99, 10.6], [-3.29, 9.19, 10.71], [1.07, 8.33, 10.77], [-8.65, 6.09, 12.55], [-4.33, 3.04, 12.55], [-2.18, 8.43, 12.55], [-4.39, 5.29, 12.55], [-3.23, 2.27, 14.35], [-3.28, 9.13, 14.41], [-5.42, 6.09, 14.41], [-7.55, 5.31, 14.47], [-0.05, 9.13, 16.27], [-8.65, 6.09, 16.27], [-4.32, 5.39, 16.27], [-2.25, 8.34, 16.27], [-7.55, 5.31, 18.08], [-5.42, 6.09, 18.13], [-3.28, 9.13, 18.13], [-3.23, 2.27, 18.19], [-8.65, 6.09, 19.99], [-0.05, 9.13, 19.99], [-2.18, 8.43, 19.99], [-4.39, 5.29, 19.99], [-3.23, 2.27, 21.8], [-3.28, 9.13, 21.85], [-5.42, 6.09, 21.85], [-7.55, 5.31, 21.91], [-0.04, 9.12, 23.71], [4.26, 6.09, 23.69], [-4.32, 5.38, 23.69], [-2.25, 8.34, 23.75], [-3.29, 11.39, 25.49], [-5.48, 6.19, 25.47], [-3.23, 9.06, 25.7], [-3.19, 2.26, 25.58], [-2.43, 6.4, 27.01], [-4.29, 3.09, 27.37], [-2.15, 8.54, 27.63], [-4.44, 5.34, 27.29], [-3.12, 2.75, 29.14], [1.21, 6.7, 28.84], [-0.18, 3.5, 50.81], [-3.38, 3.44, 50.81], [0.62, 5.12, 49.51], [-1.74, 2.67, 49.51], [-0.2, 1.05, 49.55], [0.77, 7.34, 49.56], [-3.35, 3.46, 48.17], [-0.12, 3.5, 48.17], [-7.09, 7.87, 47.32], [-1.68, 1.79, 47.31], [1.9, 6.18, 46.0], [-0.07, 2.66, 46.0], [-1.61, 4.28, 45.99], [1.75, 3.96, 45.98], [-1.7, 1.8, 44.68], [-7.1, 7.85, 44.68], [-0.1, 3.47, 43.8], [-3.35, 3.5, 43.8], [0.58, 5.19, 42.5], [-1.73, 2.61, 42.5], [-0.19, 0.98, 42.5], [0.74, 7.4, 42.5], [-3.35, 3.51, 41.19], [-0.1, 3.47, 41.19], [-7.1, 7.85, 40.31], [-1.7, 1.8, 40.31], [1.91, 6.17, 39.0], [-0.07, 2.66, 39.0], [-1.61, 4.28, 39.0], [1.75, 3.95, 39.0], [-1.7, 1.8, 37.7], [-7.1, 7.85, 37.7], [-0.1, 3.47, 36.82], [-3.35, 3.5, 36.81], [0.56, 5.16, 35.54], [-1.78, 2.59, 35.51], [-0.2, 0.98, 35.46], [0.7, 7.38, 35.51], [-3.4, 3.53, 34.19], [-0.18, 3.44, 34.19], [-6.99, 8.0, 33.43], [-1.95, 1.74, 33.34], [1.99, 5.9, 32.05], [-0.16, 2.41, 32.16], [-1.59, 4.08, 31.82], [1.55, 3.75, 31.71], [-1.39, 1.28, 30.75], [-7.23, 7.2, 31.07], [-1.63, 7.56, 50.81], [-4.84, 7.5, 50.81], [-0.84, 9.18, 49.51], [-3.2, 6.73, 49.51], [-1.66, 5.11, 49.55], [-4.97, 5.31, 49.56], [-4.81, 7.52, 48.17], [-1.58, 7.55, 48.17], [0.1, 5.85, 47.32], [-3.14, 5.85, 47.31], [-3.84, 4.15, 46.0], [-1.53, 6.72, 46.0], [-3.06, 8.34, 45.99], [0.29, 8.01, 45.98], [-3.15, 5.86, 44.68], [0.1, 5.82, 44.68], [-1.56, 7.52, 43.8], [-4.81, 7.56, 43.8], [-0.88, 9.24, 42.5], [-3.19, 6.67, 42.5], [-1.65, 5.04, 42.5], [-5.0, 5.37, 42.5], [-4.81, 7.56, 41.19], [-1.56, 7.52, 41.19], [0.1, 5.82, 40.31], [-3.15, 5.86, 40.31], [-3.83, 4.14, 39.0], [-1.53, 6.72, 39.0], [-3.07, 8.34, 39.0], [0.29, 8.01, 39.0], [-3.15, 5.86, 37.7], [0.1, 5.82, 37.7], [-1.56, 7.52, 36.82], [-4.81, 7.56, 36.81], [-0.89, 9.26, 35.48], [-3.17, 6.67, 35.5], [-1.65, 5.04, 35.52], [-4.95, 5.37, 35.53], [-4.74, 7.57, 34.22], [-1.58, 7.59, 34.15], [0.09, 5.81, 33.27], [-2.99, 5.8, 33.28], [-3.85, 4.23, 31.88], [-1.5, 6.74, 31.96], [-3.07, 8.42, 31.7], [0.13, 8.16, 31.89], [-3.0, 5.88, 30.6], [0.21, 5.92, 30.67], [-7.37, 5.53, 50.81], [2.36, 5.47, 50.81], [-6.58, 7.15, 49.51], [-4.65, 10.79, 49.51], [-3.12, 9.17, 49.55], [2.22, 3.28, 49.56], [2.39, 5.49, 48.17], [-7.32, 5.52, 48.17], [-1.36, 9.9, 47.32], [-4.59, 9.91, 47.31], [-5.3, 8.2, 46.0], [-2.98, 10.77, 46.0], [-0.15, 0.22, 45.99], [-5.45, 5.98, 45.98], [-4.61, 9.92, 44.68], [-1.36, 9.88, 44.68], [-7.3, 5.49, 43.8], [2.38, 5.53, 43.8], [-6.62, 7.22, 42.5], [-4.65, 10.73, 42.5], [-3.11, 9.1, 42.5], [2.19, 3.34, 42.5], [2.38, 5.53, 41.19], [-7.3, 5.49, 41.19], [-1.36, 9.88, 40.31], [-4.61, 9.92, 40.31], [-5.29, 8.2, 39.0], [-2.98, 10.77, 39.0], [-0.15, 0.23, 39.0], [-5.45, 5.98, 39.0], [-4.61, 9.92, 37.7], [-1.36, 9.88, 37.7], [-7.3, 5.49, 36.82], [2.38, 5.53, 36.81], [-6.58, 7.22, 35.53], [-4.63, 10.72, 35.52], [-3.09, 9.11, 35.54], [2.2, 3.34, 35.59], [2.31, 5.36, 34.21], [-7.17, 5.47, 34.29], [-1.38, 9.93, 33.16], [-4.52, 9.9, 33.35], [-5.3, 8.34, 31.95], [-2.95, 11.09, 32.05], [-0.19, 0.25, 32.74], [-5.22, 6.15, 32.16], [-4.85, 10.64, 31.01], [-5.7, 4.49, 30.46]], "largest_force_eV_per_A": 0.022}, "notes_on_the_results": {"warnings": ["Cu₂ZnGeS₄'s bare levels, and so the dipole, are those of its partly filled plane, and may be far from a real surface's. So may the line-up, where the crystals hardly bond.", "In the slab of YF₃, the elements' potentials have shifted from the bulk's by amounts that differ by 0.33 eV, and their mean places its edges."]}, "run_times": ["structure search with the learned potential PET-MAD and D3 (240 atoms): 454 s on 16 vCPUs (Intel Xeon).", "r²SCAN+rVV10 potentials and edges of a bulk crystal in our DFT code, 2 runs (8 to 16 atoms): 5 to 7 s each on 16 vCPUs (AMD EPYC).", "HSE06 band edges of a bulk crystal in our DFT code, 2 runs (8 to 16 atoms): 9 to 18 s each on 16 vCPUs (AMD EPYC, Intel Xeon).", "r²SCAN+rVV10 relaxation of a slab in our DFT code, 3 runs (96 to 240 atoms): 93 to 1,457 s each on 16 vCPUs (AMD EPYC).", "r²SCAN+rVV10 single point of a slab in our DFT code, 3 runs (96 to 240 atoms): 63 to 363 s each on 16 vCPUs (AMD EPYC)."]}